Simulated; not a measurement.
{"formula": "BaNi4Ga2", "space_group": "P4_2/mnm", "property": "plasma frequency and Fermi velocity", "method": {"name": "r²SCAN", "program": "The DFT code and BoltzTraP2 26.3.1", "known_error": "In our tests on 28 metals, its plasma frequencies missed the measured ones by 13% in the median and were mostly too high, most of all in the magnets Fe and FeSn, at 1.7 and 2.6 times the measured."}, "notes": ["BoltzTraP2 interpolated the bands from 1573 irreducible k-points. The sums over the Fermi surface are at 300 K, without spin–orbit coupling. The plasma frequency is Drude's, unscreened. All electrons are taken to have one mean free path λ, which isn't calculated. Correlations that make electrons heavier are left out.", "These are the figures of the magnetic order that is given, and can change much with that order."], "caution": "The crystal's structure or ground state is in some doubt; see the notes after the results.", "structure": {"cell": {"a": 7.775, "c": 3.649}, "sites": [["Ba", "2a", 0, 0, 0], ["Ni", "8i", 0.1368, 0.5768, 0], ["Ga", "4f", 0.2689, 0.2689, 0]], "relaxed_in": "r²SCAN", "starting_structure": "a guess, made by putting other elements into a known structure and scaling its cell"}, "values": {"plasma_frequency_eV": 3.26, "rms_fermi_velocity_1e5_m_per_s": 3.61, "resistivity_times_mean_free_path_1e-16_ohm_m2": 18.6, "lowest_plasma_frequency_eV": 2.65, "highest_plasma_frequency_eV": 4.22, "resistivity_times_mean_free_path_along_best_axis_1e-16_ohm_m2": 10.9, "resistivity_times_mean_free_path_along_worst_axis_1e-16_ohm_m2": 28.7, "spin_polarisation_of_current_percent": 40}, "ground_state": {"method": "r²SCAN", "program": "dft", "energy_above_hull_meV_per_atom": 195, "magnetic_order": "ferromagnetic"}, "notes_on_the_results": {"notes": ["The plasma frequency is 2.65 eV in the ab plane and 4.22 along c, with a root mean square of 3.26.", "The resistivity times λ is 28.7 × 10⁻¹⁶ Ω m² in the ab plane and 10.9 along c, with a harmonic mean of 18.6.", "The mean plasma frequency is 2.73 eV for the majority spin and 1.78 eV for the minority spin, which add in squares. In these sums the two spins have 0.26 and 0.23 states per eV and atom, with root-mean-square velocities of 4.12 and 2.91 × 10⁵ m/s. With one relaxation time, the current's spin polarisation is 40%, in favour of the majority spin.", "The remaining notes are on the crystal's structure and ground state.", "DFT often gives a metal weak moments that the real one lacks, so this one's may not be real."]}, "run_times": {"this_property": ["r²SCAN single point with band energies, 13 runs (14 atoms, 400 k-points, spin-polarised): from 32 s (bands at 393 k-points) to 90 s (bands at 394 k-points) on 16 vCPUs, summing to 14 min.", "BoltzTraP2, band interpolation and Boltzmann transport, 5 runs (14 atoms): from 3 s (19 bands, 48 irreducible k-points) to 34 s (19 bands, 1,573 irreducible k-points) on 4 vCPUs (AMD EPYC), summing to 57 s.", "Together these used 3.8 vCPU-hours."]}}